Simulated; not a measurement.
{"subject": "Diffusion of Zr along the Σ3 (111)[1-10] symmetric tilt boundary of Cu (fcc)", "series": ["Solutes and the host's own atoms diffusing along the Σ3 (111)[1-10] symmetric tilt boundary of Cu (fcc), in which the moving element changes", "Diffusion of Zr along grain boundaries of Cu (fcc), in which the boundary changes", "Diffusion of Zr along the Σ3 (111)[1-10] symmetric tilt boundary of metals, in which the host changes"], "method": "Plane-wave PAW r²SCAN, at a cutoff of 450 eV, with no spin–orbit coupling, zero-point energy, tunnelling or entropy. The periodic cell has 144 sites and one defect, 8.8 Å from its images. Its size is fixed, as are the atoms at its second boundary, 12.4 Å away. The perfect crystal's cell has 108 sites, and meshes that are about as dense. A learned potential proposed the defect's forms and the hops between them, some of several atoms at once, within about 4.5 Å of the boundary. An optimiser of ours then relaxed on r²SCAN's forces the forms that might be lowest, and the forms and saddles of the lowest routes, aiming at 0.03 eV/Å, on 6 k-points and with a Gaussian smearing of 0.25 eV. Those runs had no spin. Hops in which atoms pass from site to site in a ring round the cell were left out. Each relaxed hop was traced from end to end, in steps that move no atom by more than about 1 Å, so a short one may have no points but its ends and its top. No frequencies were calculated. Each energy is a single point on 35 k-points, with a search for lower electronic states, extrapolated from a smearing of 0.15 eV. There the program solves a few k-points and interpolates to the rest, and the search's trials take a coarser mesh. The other methods are such single points on r²SCAN's deciding structures, on 35 k-points, scaled to their own volume of Cu: PBEsol (360 eV, lengths × 0.9964) and RPBE (360 eV, lengths × 1.0269). Lengths, charges and moments are r²SCAN's. A route is a chain of hops that carries Zr on without end, at least partly along the named direction, and its migration barrier is its highest point over that defect's lowest form. A guest and its vacancy or extra atom travel together, within about half the cell's width, so routes on which they part are left out. Each activation energy counts from the lowest state in its own cell, so where the boundary binds the mover it can have a higher one than the crystal and still carry more. An activation energy adds the cost of forming that defect from the lowest state of Zr in the same cell, with the host's atoms taken from or given to the perfect crystal.", "known_errors": "In random cases without a gap, a second search, twice as hard and on another potential, changed the easiest direction's value by 0.03 eV on average (2% of the mean value), and by over 0.1 eV in 4 of 32, and the other direction's by 0.02 eV on average (1% of the mean value), and by over 0.1 eV in 3 of 32. In tests, mostly of metals' grain boundaries, a new search in a cell of about twice the area changed the easiest direction's value by 0.15 eV on average (8% of the mean value), and by over 0.1 eV in 7 of 12, and the other direction's by 0.13 eV on average (6% of the mean value), and by over 0.1 eV in 3 of 11. One ordered boundary or interface at 0 K isn't a real one, which is more disordered and has many routes.", "lab_check": "This sort missed its lab check, of activation energies in metals. Differences between guests in one metal were off by 0.41 eV, or 148% of their measured size. Differences between metals' self-diffusion were off by 0.50 eV, or 54% of their measured size. Most guests' measurements are of the triple product, which includes segregation, and were compared with the route's top over the guest in the perfect crystal. The median of three of our higher-energy boundaries stood for a polycrystal. Each was taken in its easiest direction, though a real polycrystal needs the harder ones too.", "clean_boundary": {"method": "r²SCAN", "crystal": "fcc", "sigma": 3, "disorientation_deg": 60.0, "energy_J_m2": 0.024, "excess_volume_A": -0.0, "work_of_separation_J_m2": 3.15, "roomiest_hole_radius_A": 1.79, "roomiest_hole_radius_in_the_bulk_A": 1.79, "repeat_in_coincidence_cells": 1, "found_by": "A search of 3,379 trials on interatomic potentials, ranked by the learned PET-MAD, varied the grains' slide, the boundary's number of atoms and its repeat, at the crystal's composition. r²SCAN relaxed the lowest candidates, and this is the lowest of those that ended soundly, or the simplest that ties with it."}, "in_the_perfect_crystal": [{"defect": "Zr on a site", "searched": {"PET-MAD": {"starts": 5, "forms": 1}, "r²SCAN": {"forms": 1}}, "forms": [{"form": "A", "Zr": {"neighbours_A": {"Cu": [2.63, 2.63, 2.63, 2.63, 2.63, 2.63, 2.63, 2.63, 2.63, 2.63, 2.64, 2.64]}, "next_atom_beyond_those_A": 3.56, "Voronoi_volume_A3": 12.9, "from_the_nearest_Cu_site_A": 0.0, "Bader_charge_e": 1.51}, "over_the_lowest_form_eV": {"r²SCAN": 0.0}}], "lowest_form_over_the_lowest_state_of_Zr_here_eV": {"r²SCAN": 0.0, "PBEsol": 0.0, "RPBE": 0.0}}, {"defect": "Zr in place of Cu, with one Cu vacancy", "searched": {"PET-MAD": {"starts": 20, "forms": 6, "paths": 9}, "r²SCAN": {"forms": 2, "paths": 2}}, "forms": [{"form": "A", "Zr": {"neighbours_A": {"Cu": [2.57, 2.57, 2.57, 2.57, 2.64, 2.64, 2.74, 2.74, 2.74, 2.74, 2.83]}, "next_atom_beyond_those_A": 3.25, "Voronoi_volume_A3": 14.6, "from_the_nearest_Cu_site_A": 0.35, "Bader_charge_e": 1.55}, "emptiest_Cu_site_before_it_was_emptied": {"neighbours_A": {"Cu": [2.53, 2.53, 2.53, 2.53, 2.53, 2.53, 2.53, 2.53, 2.53, 2.53, 2.53, 2.53]}, "next_atom_beyond_those_A": 3.58, "Voronoi_volume_A3": 11.4}, "nearest_atom_to_that_site_now_A": 2.18, "Zr_to_that_A": 2.18, "over_the_lowest_form_eV": {"r²SCAN": 0.0}}, {"form": "B", "Zr": {"neighbours_A": {"Cu": [2.62, 2.63, 2.63, 2.63, 2.63, 2.63, 2.63, 2.64, 2.64, 2.64, 2.65, 2.65]}, "next_atom_beyond_those_A": 3.54, "Voronoi_volume_A3": 12.9, "from_the_nearest_Cu_site_A": 0.03, "Bader_charge_e": 1.51}, "emptiest_Cu_site_before_it_was_emptied": {"neighbours_A": {"Cu": [2.53, 2.53, 2.53, 2.53, 2.53, 2.53, 2.53, 2.53, 2.53, 2.53, 2.53, 2.53]}, "next_atom_beyond_those_A": 3.58, "Voronoi_volume_A3": 11.4}, "nearest_atom_to_that_site_now_A": 2.42, "Zr_to_that_A": 4.36, "over_the_lowest_form_eV": {"r²SCAN": 0.24}}], "lowest_form_over_the_lowest_state_of_Zr_here_eV": {"r²SCAN": 0.86, "PBEsol": 0.96, "RPBE": 0.81}, "main_hops": [{"hop": 1, "between_forms": ["A", "A"], "atoms_that_move_A": [["Zr", 1.84]], "Zr_at_the_top": {"neighbours_A": {"Cu": [2.49, 2.49, 2.5, 2.5, 2.8, 2.81, 2.81, 2.81]}, "next_atom_beyond_those_A": 3.27, "Voronoi_volume_A3": 15.7, "Bader_charge_e": 1.59}, "top_over_its_two_ends_eV": {"r²SCAN": [0.28, 0.28]}, "top_over_the_lowest_form_eV": {"r²SCAN": 0.28}}, {"hop": 2, "between_forms": ["A", "B"], "atoms_that_move_A": [["Cu", 2.4]], "Cu_at_the_top": {"neighbours_A": {"Cu": [2.33, 2.34, 2.35, 2.35]}, "next_atom_beyond_those_A": 2.7, "Voronoi_volume_A3": 14.4, "Bader_charge_e": -0.0}, "top_over_its_two_ends_eV": {"r²SCAN": [0.7, 0.45]}, "top_over_the_lowest_form_eV": {"r²SCAN": 0.7}}], "lowest_route_in_any_direction": {"hops_in_a_repeat": 7, "repeat_A": 2.53, "highest_hop": 2, "migration_barrier_eV": {"r²SCAN": 0.7, "PBEsol": 0.71, "RPBE": 0.58}}}, {"defect": "Zr as an interstitial, or on a site beside an interstitial Cu atom", "not_calculated": "The learned potential put this defect's forms, and any routes that it found, over 1 eV above another's."}], "at_the_boundary": [{"defect": "Zr on a site", "searched": {"PET-MAD": {"starts": 15, "forms": 3}, "r²SCAN": {"forms": 3}}, "forms": [{"form": "A", "Zr": {"height_A": 2.05, "neighbours_A": {"Cu": [2.62, 2.62, 2.62, 2.62, 2.62, 2.62, 2.63, 2.64, 2.64, 2.65, 2.65, 2.65]}, "next_atom_beyond_those_A": 3.55, "Voronoi_volume_A3": 12.9, "from_the_nearest_Cu_site_A": 0.02, "Bader_charge_e": 1.51}, "over_the_lowest_form_eV": {"r²SCAN": 0.0}}, {"form": "B", "Zr": {"height_A": 4.11, "neighbours_A": {"Cu": [2.62, 2.62, 2.62, 2.62, 2.62, 2.62, 2.64, 2.64, 2.64, 2.64, 2.64, 2.64]}, "next_atom_beyond_those_A": 3.55, "Voronoi_volume_A3": 12.8, "from_the_nearest_Cu_site_A": 0.02, "Bader_charge_e": 1.51}, "over_the_lowest_form_eV": {"r²SCAN": 0.03}}], "lowest_form_over_the_lowest_state_of_Zr_here_eV": {"r²SCAN": 0.0, "PBEsol": 0.0, "RPBE": 0.0}}, {"defect": "Zr in place of Cu, with one Cu vacancy", "searched": {"PET-MAD": {"starts": 59, "forms": 27, "paths": 93}, "r²SCAN": {"forms": 8, "paths": 3, "further_tops_looked_at": 7}}, "forms": [{"form": "A", "Zr": {"height_A": 2.05, "neighbours_A": {"Cu": [2.56, 2.56, 2.57, 2.58, 2.64, 2.65, 2.74, 2.74, 2.74, 2.75, 2.81]}, "next_atom_beyond_those_A": 3.27, "Voronoi_volume_A3": 14.6, "from_the_nearest_Cu_site_A": 0.32, "Bader_charge_e": 1.55}, "emptiest_Cu_site_before_it_was_emptied": {"height_A": 2.07, "neighbours_A": {"Cu": [2.53, 2.53, 2.53, 2.53, 2.53, 2.53, 2.53, 2.53, 2.53, 2.53, 2.53, 2.53]}, "next_atom_beyond_those_A": 3.57, "Voronoi_volume_A3": 11.4}, "nearest_atom_to_that_site_now_A": 2.21, "Zr_to_that_A": 2.21, "over_the_lowest_form_eV": {"r²SCAN": 0.0}}, {"form": "B", "Zr": {"height_A": 1.7, "neighbours_A": {"Cu": [2.56, 2.56, 2.56, 2.57, 2.64, 2.64, 2.73, 2.74, 2.8, 2.8, 2.88, 3.18, 3.19]}, "next_atom_beyond_those_A": 3.61, "Voronoi_volume_A3": 14.7, "from_the_nearest_Cu_site_A": 0.43, "Bader_charge_e": 1.56}, "emptiest_Cu_site_before_it_was_emptied": {"height_A": 0.0, "neighbours_A": {"Cu": [2.53, 2.53, 2.53, 2.53, 2.53, 2.53, 2.53, 2.53, 2.53, 2.53, 2.53, 2.53]}, "next_atom_beyond_those_A": 3.58, "Voronoi_volume_A3": 11.4}, "nearest_atom_to_that_site_now_A": 2.11, "Zr_to_that_A": 2.11, "over_the_lowest_form_eV": {"r²SCAN": 0.01}}, {"form": "C", "Zr": {"height_A": 0.0, "neighbours_A": {"Cu": [2.55, 2.56, 2.57, 2.58, 2.65, 2.65, 2.75, 2.76, 2.76, 2.76, 2.83]}, "next_atom_beyond_those_A": 3.24, "Voronoi_volume_A3": 14.7, "from_the_nearest_Cu_site_A": 0.34, "Bader_charge_e": 1.56}, "emptiest_Cu_site_before_it_was_emptied": {"height_A": 0.0, "neighbours_A": {"Cu": [2.53, 2.53, 2.53, 2.53, 2.53, 2.53, 2.53, 2.53, 2.53, 2.53, 2.53, 2.53]}, "next_atom_beyond_those_A": 3.58, "Voronoi_volume_A3": 11.4}, "nearest_atom_to_that_site_now_A": 2.19, "Zr_to_that_A": 2.19, "over_the_lowest_form_eV": {"r²SCAN": 0.01}}, {"form": "D", "Zr": {"height_A": 4.12, "neighbours_A": {"Cu": [2.56, 2.56, 2.58, 2.58, 2.64, 2.64, 2.74, 2.74, 2.74, 2.74, 2.81]}, "next_atom_beyond_those_A": 3.26, "Voronoi_volume_A3": 14.6, "from_the_nearest_Cu_site_A": 0.32, "Bader_charge_e": 1.55}, "emptiest_Cu_site_before_it_was_emptied": {"height_A": 4.13, "neighbours_A": {"Cu": [2.53, 2.53, 2.53, 2.53, 2.53, 2.53, 2.53, 2.53, 2.53, 2.53, 2.53, 2.53]}, "next_atom_beyond_those_A": 3.57, "Voronoi_volume_A3": 11.4}, "nearest_atom_to_that_site_now_A": 2.21, "Zr_to_that_A": 2.21, "over_the_lowest_form_eV": {"r²SCAN": 0.03}}, {"form": "E", "Zr": {"height_A": 2.05, "neighbours_A": {"Cu": [2.62, 2.62, 2.63, 2.63, 2.64, 2.64, 2.64, 2.64, 2.64, 2.64, 2.64, 2.64]}, "next_atom_beyond_those_A": 3.55, "Voronoi_volume_A3": 12.9, "from_the_nearest_Cu_site_A": 0.02, "Bader_charge_e": 1.52}, "emptiest_Cu_site_before_it_was_emptied": {"height_A": 2.07, "neighbours_A": {"Cu": [2.53, 2.53, 2.53, 2.53, 2.53, 2.53, 2.53, 2.53, 2.53, 2.53, 2.53, 2.53]}, "next_atom_beyond_those_A": 3.57, "Voronoi_volume_A3": 11.4}, "nearest_atom_to_that_site_now_A": 2.43, "Zr_to_that_A": 4.37, "over_the_lowest_form_eV": {"r²SCAN": 0.23}}], "lowest_form_over_the_lowest_state_of_Zr_here_eV": {"r²SCAN": 0.81, "PBEsol": 0.92, "RPBE": 0.77}, "main_hops": [{"hop": 1, "between_forms": ["A", "A"], "atoms_that_move_A": [["Zr", 1.9]], "Zr_at_the_top": {"height_A": 2.05, "neighbours_A": {"Cu": [2.48, 2.48, 2.49, 2.5, 2.81, 2.81, 2.82, 2.82]}, "next_atom_beyond_those_A": 3.28, "Voronoi_volume_A3": 15.7, "Bader_charge_e": 1.58}, "top_over_its_two_ends_eV": {"r²SCAN": [0.3, 0.3]}, "top_over_the_lowest_form_eV": {"r²SCAN": 0.3}}, {"hop": 2, "between_forms": ["E", "A"], "atoms_that_move_A": [["Cu", 2.4]], "Cu_at_the_top": {"height_A": 2.11, "neighbours_A": {"Cu": [2.32, 2.32, 2.35, 2.35]}, "next_atom_beyond_those_A": 2.68, "Voronoi_volume_A3": 14.3, "Bader_charge_e": -0.01}, "top_over_its_two_ends_eV": {"r²SCAN": [0.46, 0.68]}, "top_over_the_lowest_form_eV": {"r²SCAN": 0.68}}, {"hop": 3, "between_forms": ["E", "A"], "atoms_that_move_A": [["Cu", 2.39]], "Cu_at_the_top": {"height_A": 1.99, "neighbours_A": {"Cu": [2.32, 2.33, 2.34, 2.35]}, "next_atom_beyond_those_A": 2.68, "Voronoi_volume_A3": 14.3, "Bader_charge_e": -0.01}, "top_over_its_two_ends_eV": {"r²SCAN": [0.46, 0.69]}, "top_over_the_lowest_form_eV": {"r²SCAN": 0.69}}], "lowest_route_along_[1-10]": {"hops_in_a_repeat": 6, "repeat_A": {"[1-10]": 1.27, "[11-2]": 2.19}, "highest_hop": 3, "migration_barrier_eV": {"r²SCAN": 0.69, "PBEsol": 0.7, "RPBE": 0.57}}, "lowest_route_along_[11-2]": {"hops_in_a_repeat": 6, "repeat_A": {"[1-10]": 1.27, "[11-2]": 2.19}, "highest_hop": 3, "migration_barrier_eV": {"r²SCAN": 0.69, "PBEsol": 0.7, "RPBE": 0.57}}}, {"defect": "Zr as an interstitial, or on a site beside an interstitial Cu atom", "not_calculated": "The learned potential put this defect's forms, and any routes that it found, over 1 eV above another's."}], "result": {"in the perfect crystal": {"carried_in_r²SCAN_by": "Zr in place of Cu, with one Cu vacancy", "activation_energy_eV": {"r²SCAN": 1.56, "PBEsol": 1.67, "RPBE": 1.38}}, "along [1-10]": {"carried_in_r²SCAN_by": "Zr in place of Cu, with one Cu vacancy", "activation_energy_eV": {"r²SCAN": 1.5, "PBEsol": 1.62, "RPBE": 1.33}}, "along [11-2]": {"carried_in_r²SCAN_by": "Zr in place of Cu, with one Cu vacancy", "activation_energy_eV": {"r²SCAN": 1.5, "PBEsol": 1.62, "RPBE": 1.33}}, "segregation_energy_eV_negative_if_bound": {"r²SCAN": 0.05, "PBEsol": 0.04, "RPBE": 0.03}, "easiest_top_over_the_lowest_state_in_the_perfect_crystal_eV": {"r²SCAN": 1.54, "PBEsol": 1.67, "RPBE": 1.36}, "easiest_direction_less_the_perfect_crystal_eV": {"r²SCAN": -0.06, "PBEsol": -0.05, "RPBE": -0.05}, "with_the_segregation_energy_counted": {"about": "That difference plus the segregation energy is the change in the activation energy of the flux of Zr, while it's dilute and in equilibrium with the perfect crystal. A strongly bound one soon fills its sites, and then gains less.", "easiest_direction_less_the_perfect_crystal_eV": {"PBEsol": 0.0}}, "log10_rates": {"about": "The common logarithm of (kT/h) exp(−E/kT), per second, with that activation energy as E. The prefactor is assumed, and entropies and correlation are left out, so it may be off by a few powers of ten.", "at_100_C": {"easiest direction": {"r²SCAN": -7.4, "PBEsol": -9.0, "RPBE": -5.1, "spread": 3.9}, "perfect crystal": {"r²SCAN": -8.2, "PBEsol": -9.7, "RPBE": -5.7, "spread": 4.0}}, "at_400_C": {"easiest direction": {"r²SCAN": 1.9, "PBEsol": 1.0, "RPBE": 3.2, "spread": 2.2}, "perfect crystal": {"r²SCAN": 1.5, "PBEsol": 0.6, "RPBE": 2.8, "spread": 2.2}}}}, "structures": {"of": "Zr in place of Cu, with one Cu vacancy, at the boundary, relaxed in r²SCAN", "cell_A": [[7.5851, -4.3793, 0.0], [7.5851, 4.3793, 0.0], [0.0, 0.0, 24.7719]], "boundary_at_z_A": 12.39, "symbols": "Cu Cu Cu Cu Cu Cu Cu Cu Cu Cu Cu Cu Cu Cu Cu Cu Cu Cu Cu Cu Cu Cu Cu Cu Cu Cu Cu Cu Cu Cu Cu Cu Cu Cu Cu Cu Cu Cu Cu Cu Cu Cu Cu Cu Cu Cu Cu Cu Cu Cu Cu Cu Cu Cu Cu Cu Cu Cu Cu Cu Cu Cu Cu Cu Cu Cu Cu Cu Cu Cu Cu Cu Cu Cu Cu Cu Cu Cu Cu Cu Cu Cu Cu Cu Cu Cu Cu Cu Cu Cu Cu Cu Cu Cu Cu Cu Cu Cu Cu Cu Cu Cu Cu Cu Cu Cu Cu Cu Cu Cu Cu Cu Cu Cu Cu Cu Cu Cu Cu Cu Cu Cu Cu Cu Cu Cu Cu Cu Cu Cu Cu Cu Cu Cu Cu Cu Cu Cu Cu Cu Cu Cu Zr", "lowest_form_A": [[1.26, 0.0, 0.0], [3.79, -0.0, 0.0], [5.06, 2.19, 0.0], [5.06, -2.19, 0.0], [6.32, -0.0, 0.0], [7.58, 2.19, 0.0], [7.58, -2.19, 0.0], [8.85, 0.0, 0.0], [10.11, 2.19, 0.0], [10.11, -2.19, 0.0], [11.38, -0.0, 0.0], [13.91, -0.0, 0.0], [1.26, 1.46, 2.06], [2.53, 0.73, 4.11], [1.26, 0.0, 6.17], [1.26, 1.47, 8.22], [1.24, 0.0, 12.43], [2.52, 0.73, 14.5], [1.25, 1.46, 16.54], [1.26, -0.0, 18.6], [2.52, 0.73, 20.65], [1.26, 1.46, 22.71], [3.79, 1.46, 2.06], [5.06, 0.73, 4.12], [3.79, 0.0, 6.17], [3.84, 1.54, 8.09], [3.83, -0.08, 12.56], [5.07, 0.74, 14.5], [3.79, 1.46, 16.54], [3.79, -0.0, 18.6], [5.05, 0.73, 20.66], [3.79, 1.46, 22.71], [5.06, 3.65, 2.06], [6.34, 2.94, 4.11], [5.09, 2.22, 6.12], [5.09, 3.68, 8.24], [6.3, 2.9, 10.32], [5.0, 2.15, 12.34], [6.32, 2.91, 14.45], [5.06, 3.64, 16.53], [5.05, 2.18, 18.6], [6.32, 2.92, 20.65], [5.05, 3.65, 22.71], [5.05, -0.73, 2.06], [6.31, -1.45, 4.13], [5.05, -2.18, 6.21], [5.01, -0.68, 8.33], [6.3, -1.43, 10.34], [5.07, -2.21, 12.42], [6.31, -1.46, 14.47], [5.05, -0.73, 16.54], [5.05, -2.19, 18.6], [6.32, -1.46, 20.66], [5.05, -0.73, 22.71], [6.32, 1.46, 2.06], [7.58, 0.74, 4.13], [6.3, 0.01, 6.21], [6.3, 1.47, 8.26], [7.5, 0.73, 10.32], [6.3, 0.0, 12.38], [7.58, 0.73, 14.46], [6.33, 1.46, 16.54], [6.32, -0.0, 18.6], [7.58, 0.73, 20.65], [6.32, 1.46, 22.71], [7.59, 3.66, 2.06], [8.85, 2.92, 4.12], [7.59, 2.2, 6.19], [7.59, 3.66, 8.26], [8.82, 2.89, 10.32], [7.55, 2.19, 12.39], [8.84, 2.91, 14.48], [7.58, 3.65, 16.53], [7.58, 2.19, 18.59], [8.85, 2.92, 20.66], [7.58, 3.65, 22.71], [7.58, -0.73, 2.06], [8.84, -1.45, 4.11], [7.57, -2.17, 6.17], [7.55, -0.72, 8.27], [8.82, -1.43, 10.33], [7.58, -2.19, 12.4], [8.83, -1.46, 14.5], [7.58, -0.73, 16.54], [7.58, -2.19, 18.6], [8.85, -1.46, 20.66], [7.58, -0.73, 22.71], [8.85, 1.46, 2.06], [10.11, 0.72, 4.11], [8.83, -0.0, 6.19], [8.82, 1.45, 8.26], [10.05, 0.73, 10.33], [8.81, 0.02, 12.4], [10.11, 0.71, 14.46], [8.85, 1.45, 16.53], [8.85, -0.0, 18.6], [10.11, 0.73, 20.66], [8.85, 1.46, 22.71], [10.11, 3.65, 2.06], [11.37, 2.92, 4.13], [10.1, 2.16, 6.16], [10.11, 3.6, 8.19], [11.41, 2.75, 10.36], [10.1, 2.2, 12.41], [11.37, 2.87, 14.54], [10.11, 3.64, 16.55], [10.11, 2.18, 18.6], [11.37, 2.92, 20.66], [10.11, 3.65, 22.71], [10.11, -0.73, 2.06], [11.38, -1.45, 4.11], [10.09, -2.17, 6.13], [10.09, -0.74, 8.24], [11.42, -1.28, 10.29], [10.1, -2.13, 12.47], [11.39, -1.46, 14.48], [10.11, -0.74, 16.54], [10.11, -2.2, 18.6], [11.37, -1.46, 20.66], [10.11, -0.73, 22.71], [11.38, 1.46, 2.06], [12.64, 0.74, 4.12], [11.37, -0.0, 6.18], [11.37, 1.44, 8.26], [12.72, 0.74, 10.32], [11.37, 0.02, 12.4], [12.64, 0.72, 14.47], [11.37, 1.44, 16.55], [11.37, -0.01, 18.6], [12.64, 0.73, 20.65], [11.38, 1.46, 22.71], [13.9, 1.46, 2.07], [15.17, 0.74, 4.12], [13.92, 0.02, 6.19], [13.9, 1.5, 8.26], [15.21, 0.73, 10.32], [13.9, -0.02, 12.39], [15.15, 0.73, 14.48], [13.9, 1.46, 16.54], [13.9, -0.0, 18.59], [15.17, 0.73, 20.65], [13.9, 1.46, 22.71], [2.84, 0.73, 10.33]], "top_of_the_easiest_route_A": [[1.26, 0.0, 0.0], [3.79, 0.0, 0.0], [5.06, 2.19, 0.0], [5.06, -2.19, 0.0], [6.32, 0.0, 0.0], [7.58, 2.19, 0.0], [7.58, -2.19, 0.0], [8.85, 0.0, 0.0], [10.11, 2.19, 0.0], [10.11, -2.19, 0.0], [11.38, 0.0, 0.0], [13.91, 0.0, 0.0], [1.26, 1.48, 2.06], [2.54, 0.76, 4.09], [1.27, 0.06, 6.12], [1.23, 1.55, 8.16], [1.13, -0.1, 12.51], [2.51, 0.68, 14.48], [1.25, 1.41, 16.55], [1.25, -0.03, 18.6], [2.52, 0.71, 20.65], [1.26, 1.45, 22.71], [3.8, 1.48, 2.06], [5.07, 0.76, 4.12], [3.81, 0.06, 6.13], [3.82, 1.51, 8.22], [5.11, 0.78, 10.34], [3.82, -0.08, 12.45], [5.05, 0.7, 14.5], [3.78, 1.42, 16.53], [3.78, -0.03, 18.6], [5.05, 0.71, 20.66], [3.79, 1.45, 22.71], [5.06, 3.66, 2.06], [6.34, 2.95, 4.12], [5.1, 2.23, 6.19], [5.1, 3.67, 8.26], [5.03, 2.14, 12.4], [6.3, 2.88, 14.49], [5.04, 3.62, 16.54], [5.04, 2.16, 18.6], [6.31, 2.9, 20.66], [5.05, 3.64, 22.71], [5.06, -0.71, 2.06], [6.31, -1.42, 4.11], [5.04, -2.13, 6.18], [5.04, -0.66, 8.26], [6.29, -1.39, 10.33], [5.06, -2.27, 12.39], [6.29, -1.51, 14.48], [5.04, -0.76, 16.54], [5.04, -2.22, 18.6], [6.31, -1.48, 20.66], [5.05, -0.74, 22.71], [6.33, 1.48, 2.07], [7.6, 0.76, 4.14], [6.33, 0.06, 6.22], [6.37, 1.56, 8.35], [7.6, 0.66, 10.39], [6.3, -0.06, 12.44], [7.57, 0.65, 14.53], [6.31, 1.42, 16.55], [6.3, -0.03, 18.6], [7.58, 0.71, 20.66], [6.32, 1.45, 22.71], [7.59, 3.67, 2.06], [8.85, 2.94, 4.11], [7.6, 2.23, 6.22], [7.63, 3.79, 8.18], [7.58, 2.99, 10.39], [7.55, 2.06, 12.54], [8.84, 2.85, 14.52], [7.57, 3.61, 16.55], [7.58, 2.16, 18.61], [8.84, 2.9, 20.66], [7.58, 3.64, 22.71], [7.59, -0.71, 2.07], [8.85, -1.43, 4.12], [7.56, -2.12, 6.16], [7.58, -0.66, 8.27], [8.85, -1.43, 10.33], [7.58, -2.23, 12.42], [8.83, -1.52, 14.49], [7.56, -0.78, 16.56], [7.57, -2.23, 18.6], [8.84, -1.48, 20.66], [7.58, -0.74, 22.71], [8.85, 1.47, 2.06], [10.12, 0.73, 4.11], [8.86, 0.03, 6.22], [8.84, 1.55, 8.36], [10.1, 0.74, 10.34], [8.85, -0.05, 12.43], [10.1, 0.69, 14.46], [8.84, 1.41, 16.56], [8.84, -0.03, 18.6], [10.1, 0.71, 20.66], [8.84, 1.45, 22.71], [10.11, 3.66, 2.05], [11.37, 2.95, 4.11], [10.11, 2.17, 6.13], [10.15, 3.61, 8.06], [11.48, 2.78, 10.29], [10.06, 2.2, 12.34], [11.36, 2.86, 14.47], [10.11, 3.61, 16.54], [10.1, 2.16, 18.6], [11.37, 2.9, 20.66], [10.11, 3.64, 22.71], [10.12, -0.72, 2.06], [11.4, -1.44, 4.12], [10.13, -2.15, 6.16], [10.12, -0.7, 8.27], [11.38, -1.49, 10.32], [10.1, -2.24, 12.43], [11.36, -1.5, 14.48], [10.1, -0.77, 16.54], [10.1, -2.22, 18.6], [11.37, -1.48, 20.65], [10.11, -0.74, 22.71], [11.38, 1.47, 2.06], [12.64, 0.76, 4.11], [11.39, 0.02, 6.19], [11.37, 1.46, 8.23], [12.62, 0.64, 10.31], [11.35, -0.04, 12.39], [12.62, 0.68, 14.45], [11.36, 1.42, 16.53], [11.36, -0.03, 18.59], [12.63, 0.71, 20.65], [11.37, 1.45, 22.71], [13.91, 1.48, 2.06], [15.17, 0.77, 4.11], [13.9, 0.06, 6.17], [13.86, 1.54, 8.22], [14.99, 0.92, 10.29], [13.87, -0.1, 12.35], [15.12, 0.69, 14.51], [13.88, 1.42, 16.55], [13.89, -0.03, 18.6], [15.16, 0.71, 20.66], [13.9, 1.45, 22.71], [2.37, 0.45, 10.3]]}, "run_times": ["search for forms and paths on the learned potential PET-MAD, 13 runs (107 to 144 atoms): 2 to 4,413 s each on 8 vCPUs (AMD EPYC, Intel Xeon).", "search for forms and paths on the learned potential PET-MAD, 2 runs (143 to 145 atoms): 286 to 3,280 s each on 16 vCPUs (AMD EPYC, Intel Xeon).", "force constants on the learned potential PET-MAD, from which DFT's optimiser starts, 9 runs (143 to 144 atoms): 44 to 166 s each on 8 vCPUs (AMD EPYC, Intel Xeon).", "r²SCAN relaxations of forms, paths and saddles in the DFT code, 9 runs (143 to 144 atoms): 13 to 41 s each on one H100.", "r²SCAN single point, with a search for lower electronic states, in the DFT code, 8 runs (107 to 144 atoms): 371 to 1,221 s each on 16 vCPUs (AMD EPYC, AMD EPYC 9755, Intel Xeon 6975P-C).", "PBEsol stresses of the perfect crystal, for its lattice, in the DFT code (1 atoms): 4 s on 16 vCPUs (AMD EPYC).", "PBEsol single point, with a search for lower electronic states, in the DFT code, 3 runs (144 atoms): 567 to 828 s each on 16 vCPUs (AMD EPYC, AMD EPYC 9755).", "RPBE stresses of the perfect crystal, for its lattice, in the DFT code (1 atoms): 5 s on 16 vCPUs (AMD EPYC).", "RPBE single point, with a search for lower electronic states, in the DFT code, 3 runs (144 atoms): 441 to 817 s each on 16 vCPUs (AMD EPYC, AMD EPYC 9755).", "r²SCAN relaxations of forms, paths and saddles in the DFT code, 6 runs (107 to 143 atoms): 172 to 1,752 s each on 8 vCPUs (AMD EPYC 9755, Intel Xeon, Intel Xeon 6975P-C).", "r²SCAN single point, with a search for lower electronic states, in the DFT code, 9 runs (108 to 143 atoms): 33 to 58 s each on one H100.", "PBEsol single point, with a search for lower electronic states, in the DFT code, 4 runs (143 atoms): 24 to 27 s each on one H100.", "RPBE single point, with a search for lower electronic states, in the DFT code, 4 runs (143 atoms): 26 to 44 s each on one H100.", "PBEsol single point, with a search for lower electronic states, in the DFT code, 4 runs (107 to 108 atoms): 311 to 636 s each on 8 vCPUs (AMD EPYC, AMD EPYC 9755).", "RPBE single point, with a search for lower electronic states, in the DFT code, 4 runs (107 to 108 atoms): 339 to 738 s each on 8 vCPUs (AMD EPYC, AMD EPYC 9755)."]}